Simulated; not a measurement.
{"formula": "RaPd(IO3)4", "space_group": "P1", "property": "Bader charges", "method": {"name": "r²SCAN, with Bader's analysis of the density", "program": "our DFT code", "known_error": "In our tests on over 100 crystals, our DFT code's and VASP's mean charges of an element differed by 0.01 e in the median, and by about 0.3 e at most, in perchlorates, where our DFT code's match a calculation with all the electrons."}, "notes": ["Sites are numbered by element in the order of the structure's list, and are given only where an element's atoms differ by 0.05 e or more.", "A Bader charge is not an oxidation state: in a salt it's usually smaller, and in an alloy it also counts how the atoms share the space.", "Our own script averages the atoms' charges, and gives any maximum of the density on a bond between two like atoms of a non-metal or metalloid to those atoms.", "The values leave out spin–orbit coupling.", "The remaining notes are on the crystal's structure and ground state.", "Nearly all the compounds of Ra from which the hull is built are copies of like elements' compounds, so a missing competing phase is likelier than usual.", "In our tests on compounds of Rh, Ir, Pd, Pt or Au with oxygen or a halogen, the gap in r²SCAN was typically 30 to 50% narrower than HSE06's, which may itself be too wide."], "values": {"mean_charges_e": {"Ra": 1.75, "Pd": 0.99, "I": 2.67, "O": -1.12}, "charges_of_unlike_sites_e": {"O1": -1.16, "O2": -1.06, "O3": -1.07, "O4": -1.17, "O5": -1.06, "O6": -1.05, "O7": -1.12, "O8": -1.17, "O9": -1.15, "O10": -1.16, "O11": -1.14, "O12": -1.12}, "mean_basin_volumes_Å3": {"Ra": 28.3, "Pd": 19.1, "I": 17.3, "O": 16.1}}, "structure": {"cell": {"a": 5.931, "b": 7.466, "c": 8.086, "alpha": 105.26, "beta": 93.52, "gamma": 113.08}, "sites": [["Ra", "1a", -0.007, 0.0017, -0.0012], ["Pd", "1a", 0.2126, 0.9973, 0.4829], ["I", "1a", 0.2872, 0.6885, 0.6913], ["I", "1a", 0.2974, 0.6466, 0.1794], ["I", "1a", 0.6011, 0.3462, 0.8522], ["I", "1a", 0.6689, 0.3095, 0.3494], ["O", "1a", 0.026, 0.4028, 0.1072], ["O", "1a", 0.0707, 0.7769, 0.597], ["O", "1a", 0.1093, 0.7955, 0.2427], ["O", "1a", 0.1524, 0.684, 0.8872], ["O", "1a", 0.2835, 0.203, 0.7177], ["O", "1a", 0.3333, 0.2174, 0.3661], ["O", "1a", 0.417, 0.6511, 0.3916], ["O", "1a", 0.4813, 0.3268, 0.0521], ["O", "1a", 0.5548, 0.9337, 0.7781], ["O", "1a", 0.6171, 0.5968, 0.869], ["O", "1a", 0.6694, 0.0686, 0.2301], ["O", "1a", 0.7986, 0.3351, 0.5677]], "relaxed_in": "r²SCAN", "starting_structure": "a guess, made by putting other elements into another crystal's structure, with its cell estimated from like compounds, by learned potentials and a fit to DFT's volumes"}, "ground_state": {"method": "r²SCAN", "program": "our DFT code", "energy_above_hull_meV_per_atom": 0, "magnetic_order": "none"}, "run_times": {"this_property": ["Our DFT code, r²SCAN single point with Bader charges (18 atoms, 140 k-points): 49 s on 16 vCPUs (Intel Xeon)."]}}